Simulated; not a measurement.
{"series": "Adsorption of SiH2(NHtBu)2 on bare oxides", "what_changes": "the oxide", "about": "These values are gathered from the members' own records, and the series may have further members that aren't given here. A pair of members is compared in the methods that have both. The methods disagree on it if two put it in opposite orders, each by more than any stated margin, and it's otherwise too close to tell if one is within that margin. Signs are counted likewise. A percentage is null where the mean size is within the margin. Agreement between methods doesn't show that they're right.", "quantities": [{"quantity": "adsorption energy, in eV", "methods_and_checks": ["Plane-wave PAW DFT, with one adsorbate in a periodic slab's cell. A learned potential proposed the poses, r²SCAN+rVV10 relaxed the best, and the other functionals took its lowest structure, which they relaxed again on metals and left as it was elsewhere, so another form may be lower in them. Each value is for the lowest structure found in which the adsorbate stays whole, counted from the clean slab and the free adsorbate, and is negative for binding. A member that reacted in every start, or in effect in its lowest structure, is missing. Reactions weren't searched for and no barrier was calculated, so a member with no remark on a lower product may be only metastable too. Members can also differ in their cell, as each one's coverage shows, and unlike surfaces in their slab's thickness and in how fully they're ended."], "members": [{"member": "bare MgO(100)", "note": "0.7 per nm²; Si bonded to the surface's O at 1.72 Å; its class is unchecked against measurements", "r²SCAN+rVV10": -1.74, "rev-vdW-DF2": -1.36, "RPBE-D3": -1.93, "HSE06-D3": -2.28, "ωB97M-V": -1.75}, {"member": "bare α-Al₂O₃(0001)", "note": "0.7 per nm²; N bonded to the surface's Al at 1.88 Å, with 1 Si–N bond much stretched, with 1 Al–O bond of the slab opened; its class is unchecked against measurements; its own record has a doubt", "r²SCAN+rVV10": -3.21, "rev-vdW-DF2": -2.97, "RPBE-D3": -3.07, "HSE06-D3": -3.51, "ωB97M-V": -3.29}, {"member": "bare α-quartz SiO₂(0001), closed by siloxane bridges", "note": "0.7 per nm²; no bond to the surface; its class is unchecked against measurements", "r²SCAN+rVV10": -0.57, "rev-vdW-DF2": -0.52, "RPBE-D3": -0.6, "HSE06-D3": -0.71, "ωB97M-V": -0.65}, {"member": "bare anatase TiO₂(101)", "note": "0.5 per nm²; N bonded to the surface's Ti at 2.39 Å; the search also met a lower product of a reaction, at -1.91 eV in r²SCAN+rVV10; that product may have a partly filled band, so its energy may depend more than usual on the coverage; its class is unchecked against measurements; its own record has a doubt", "r²SCAN+rVV10": -1.51, "rev-vdW-DF2": -1.22, "RPBE-D3": -1.41, "HSE06-D3": -1.74, "ωB97M-V": -1.63}, {"member": "bare Cu₂O(111)", "note": "0.8 per nm²; N bonded to the surface's Cu at 2.00 Å, hydrogen-bonded; counted from another form of the clean slab, 0.11 eV below its first in r²SCAN+rVV10; the search also met a lower product of a reaction, at -3.07 eV in r²SCAN+rVV10; its class is unchecked against measurements", "r²SCAN+rVV10": -2.07, "rev-vdW-DF2": -1.68, "RPBE-D3": -2.35, "HSE06-D3": -2.29, "ωB97M-V": -2.15}, {"member": "bare wurtzite ZnO(10-10)", "note": "0.5 per nm²; Si bonded to the surface's O at 1.69 Å; the search also met a lower product of a reaction, at -3.17 eV in r²SCAN+rVV10; its class is unchecked against measurements", "r²SCAN+rVV10": -3.04, "rev-vdW-DF2": -2.65, "RPBE-D3": -3.08, "HSE06-D3": -3.12, "ωB97M-V": -3.08}, {"member": "bare β-Ga₂O₃(010)", "note": "0.5 per nm²; Si bonded to the surface's O at 1.67 Å, with 1 Ga–O bond of the slab opened; counted from a metastable form of the clean slab; the search also met a lower product of a reaction, at -3.71 eV in r²SCAN+rVV10; its class is unchecked against measurements", "r²SCAN+rVV10": -3.5, "rev-vdW-DF2": -3.12, "RPBE-D3": -2.99, "HSE06-D3": -3.58, "ωB97M-V": -3.61}, {"member": "bare bixbyite Y₂O₃(111)", "note": "0.5 per nm²; N bonded to the surface's Y at 2.49 Å; its class is unchecked against measurements", "r²SCAN+rVV10": -2.31, "rev-vdW-DF2": -1.94, "RPBE-D3": -2.05, "HSE06-D3": -2.66, "ωB97M-V": -2.44}, {"member": "bare monoclinic ZrO₂(-111)", "note": "0.8 per nm²; Si bonded to the surface's O at 1.73 Å, hydrogen-bonded; its class is unchecked against measurements", "r²SCAN+rVV10": -2.35, "rev-vdW-DF2": -1.94, "RPBE-D3": -1.95, "HSE06-D3": -2.76, "ωB97M-V": -2.51}, {"member": "bare bixbyite In₂O₃(111)", "note": "0.6 per nm²; Si bonded to the surface's O at 1.73 Å, hydrogen-bonded; the search also met a lower product of a reaction, at -4.15 eV in r²SCAN+rVV10; that product may have a partly filled band, so its energy may depend more than usual on the coverage; its class is unchecked against measurements; its own record has a doubt", "r²SCAN+rVV10": -2.07, "rev-vdW-DF2": -1.58, "RPBE-D3": -1.45, "HSE06-D3": -2.2, "ωB97M-V": -2.13}, {"member": "bare rutile SnO₂(110)", "note": "0.6 per nm²; N bonded to the surface's Sn at 2.36 Å, hydrogen-bonded; the search also met a lower product of a reaction, at -4.60 eV in r²SCAN+rVV10; that product may have a partly filled band, so its energy may depend more than usual on the coverage; its class is unchecked against measurements; its own record has a doubt", "r²SCAN+rVV10": -2.61, "rev-vdW-DF2": -2.19, "RPBE-D3": -1.97, "HSE06-D3": -2.71, "ωB97M-V": -2.69}, {"member": "bare hexagonal La₂O₃(0001)", "note": "0.8 per nm²; Si bonded to the surface's O at 1.68 Å; its class is unchecked against measurements", "r²SCAN+rVV10": -1.75, "rev-vdW-DF2": -1.39, "RPBE-D3": -1.4, "HSE06-D3": -2.29, "ωB97M-V": -1.84}, {"member": "bare monoclinic HfO₂(-111)", "note": "0.8 per nm²; N bonded to the surface's Hf at 2.42 Å, hydrogen-bonded; the search also met a lower product of a reaction, at -2.69 eV in r²SCAN+rVV10; its class is unchecked against measurements", "r²SCAN+rVV10": -2.51, "rev-vdW-DF2": -2.01, "RPBE-D3": -1.98, "HSE06-D3": -2.8, "ωB97M-V": -2.6}], "agreement": {"margin": 0.05, "all methods": {"on_each_member's_sign": {"agree": 13, "disagree": 0}, "on_each_pair's_order": {"agree": 54, "disagree": 13, "too_close_to_tell": 11}}, "rev-vdW-DF2 against r²SCAN+rVV10": {"on_each_member's_sign": {"agree": 13, "disagree": 0}, "on_each_pair's_order": {"agree": 75, "disagree": 0, "too_close_to_tell": 3}, "mean_difference": 0.359, "mean_absolute_difference_as_percent_of_the_mean_size": 16.0, "mean_absolute_difference_in_changes_between_members_as_percent_of_their_mean_size": 13.3}, "RPBE-D3 against r²SCAN+rVV10": {"on_each_member's_sign": {"agree": 13, "disagree": 0}, "on_each_pair's_order": {"agree": 56, "disagree": 9, "too_close_to_tell": 13}, "mean_difference": 0.232, "mean_absolute_difference_as_percent_of_the_mean_size": 14.0, "mean_absolute_difference_in_changes_between_members_as_percent_of_their_mean_size": 40.8}, "HSE06-D3 against r²SCAN+rVV10": {"on_each_member's_sign": {"agree": 13, "disagree": 0}, "on_each_pair's_order": {"agree": 67, "disagree": 3, "too_close_to_tell": 8}, "mean_difference": -0.262, "mean_absolute_difference_as_percent_of_the_mean_size": 11.7, "mean_absolute_difference_in_changes_between_members_as_percent_of_their_mean_size": 21.0}, "ωB97M-V against r²SCAN+rVV10": {"on_each_member's_sign": {"agree": 13, "disagree": 0}, "on_each_pair's_order": {"agree": 75, "disagree": 0, "too_close_to_tell": 3}, "mean_difference": -0.0869, "mean_absolute_difference_as_percent_of_the_mean_size": 3.9, "mean_absolute_difference_in_changes_between_members_as_percent_of_their_mean_size": 4.9}}}]}